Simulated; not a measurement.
{"material": "I4₁/amd CaCrO₄(101) on C2/m SrBi₂O₄(100)", "family": "junctions of semiconductors and insulators", "design": {"substrate": "SrBi2O4", "film": "CaCrO4", "fit": 1}, "method": "One abrupt interface between two stoichiometric slabs in vacuum, at 0 K, with the film strained to the substrate. Indices are on the axes of each space group's standard setting. Each crystal was relaxed beforehand in r²SCAN+rVV10 in VASP. The learned potential PET-MAD ranked its faces and endings, and with D3 chose the arrangement, and but for magnetic metals and some other magnets set the film's thinning and inner displacements and each slab's far face, which DFT holds as they are. r²SCAN+rVV10 in our DFT code (PAW, 480 eV, dipole correction) relaxed up to 6 Å on each side of the interface, and the same atoms of each slab alone, for up to three pairs of endings. The values are those of the pair with the highest work of separation less the cost of its two cuts, which is the potential's less what the bare slabs gain in DFT. Band edges are those of the unstrained bulk crystals in HSE06, plus any spin–orbit shift from r²SCAN in VASP, lined up by the atoms' potentials in each slab's middle, and followed to the interface along any field there.", "check_against_measurements": {"summary": "The valence offsets were compared with published measurements on 103 pairs, whatever face was measured, and the conduction offsets on 40, many of them derived from measured gaps. They were 0.91 and 0.93 eV off (root mean square). Half of the valence offsets were within 0.38 eV, but 19 missed by over 1 eV, and the worst by 3.9 eV. Sorted afterwards, those with a face that is said to be made neutral by a partly filled plane, or with a warning of a field, did no better than predicting no change, and those with a gap of over 6 eV were about 1.2 eV off. The work and the dipole are unchecked. About a fifth of the library was added after this comparison: most of its magnets, ordered alloys and semimetals, every crystal of over 24 atoms, and those with Pr, Nd or a noble gas.", "properties": {"valence offset": {"bar": "missed, with a mean error in a change of 0.92 eV, against a bar of 0.35 and 1.76 for predicting no change", "least_change_taken_as_resolved": "0.95 eV"}, "conduction offset": {"bar": "missed, with a mean error in a change of 0.70 eV, against a bar of 0.35 and 1.42 for predicting no change", "least_change_taken_as_resolved": "0.95 eV"}}}, "known_limit": "Our DFT code often warns that a k-mesh, which is shifted off Γ, lacks the crystal's symmetry. For 107 bulk crystals with that warning, the HSE06 gaps were within 0.1 eV of VASP's. Its effect on the slabs is untested.", "warnings": ["Nothing tests how far the two crystals would react in time, or whether this interface could be grown. Other faces, endings or oxygen contents can give very different values."], "substrate": {"formula": "SrBi2O4", "space_group": "C2/m", "lattice_lengths_A": [19.207, 4.337, 6.036], "face": "(100)", "cells_in_the_ending": 1, "outer_planes_before_relaxing": "BiO₂, Bi at 0.4 Å, O at 1.9 Å, O at 2.5 Å", "on_the_relaxed_bare_face": "each element's outermost atom lies at a depth of 0.0 Å for Bi, 0.3 Å for O and 3.1 Å for Sr", "hse06_gap_eV": 3.53, "r2scan_rvv10_gap_without_spin_orbit_coupling_eV": 2.99, "spin_orbit_coupling_included": true, "bare_ionisation_energy_eV": 5.39, "bare_electron_affinity_eV": 1.85}, "film": {"formula": "CaCrO4", "space_group": "I4_1/amd", "lattice_lengths_A": [7.217, 7.217, 6.256], "face": "(101)", "cells_in_the_ending": 1, "outer_planes_before_relaxing": "Ca, O₂ at 0.4 Å, O at 0.7 Å, CrO at 1.1 Å", "on_the_relaxed_bare_face": "each element's outermost atom lies at a depth of 0.0 Å for O, 0.1 Å for Ca and 0.8 Å for Cr", "note": "The lattice lengths are the unstrained crystal's, and the bare levels the strained film's.", "hse06_gap_eV": 3.56, "r2scan_rvv10_gap_without_spin_orbit_coupling_eV": 2.47, "spin_orbit_coupling_included": false, "bare_ionisation_energy_eV": 7.01, "bare_electron_affinity_eV": 3.45}, "fit": "3 cells of CaCrO₄(101) on 4 of SrBi₂O₄(100), with [1-1-1] along [001], in 104.7 Å² and 256 atoms; the film is strained by +3.9% and −2.5% in the plane and −0.8% along its normal", "values": {"valence_offset_eV": -1.53, "conduction_offset_eV": -1.5, "work_of_separation_J_per_m2": 0.47, "shortest_distance_across_A": 2.41, "interface_dipole_eV": 0.09, "alignment": "staggered (type II), with the lower conduction edge in CaCrO₄ and the higher valence edge in SrBi₂O₄"}, "standard_errors": {}, "definitions": {"valence_offset_eV": "The film's valence edge less the substrate's.", "conduction_offset_eV": "The film's conduction edge less the substrate's.", "work_of_separation_J_per_m2": "The energy to part the interface into two relaxed slabs, with the film still strained.", "shortest_distance_across_A": "The shortest distance between an atom of the substrate and one of the film.", "interface_dipole_eV": "How far joining raises the film's levels against the substrate's, from where a common vacuum level puts them."}, "search": ["the learned potential PET-MAD, with D3's dispersion, relaxed 32 placings of 2 pairs of endings, and has a work of separation of 0.47 J/m² for this one", "SrBi₂O₄ ends, before relaxing and in one cell of its face, in BiO₂, Bi at 0.4 Å, O at 1.9 Å, O at 2.5 Å", "CaCrO₄ ends, before relaxing and in one cell of its face, in Ca, O₂ at 0.4 Å, O at 0.7 Å, CrO at 1.1 Å"], "other_endings": ["in the same DFT with CaCrO₄ ending in O, CrO at 1.7 Å, O₂ at 2.4 Å, Ca at 2.8 Å, which ranks 0.30 J/m² behind: valence offset −2.70 eV, conduction offset −2.67 eV, dipole +1.59 eV and work of separation 0.19 J/m², with a bare ionisation energy of 9.68 eV for CaCrO₄ and O–O nearest across (its joined cell's furthest atom, of O, moved 0.29 Å; less sure, for charge in r²SCAN's own bands)"], "bonding": "shortest distance across 2.41 Å (Ca–O, the film's atom first); contacts within 1.17 times their covalent radii and 0.7 Å of both atoms' shortest: Ca–O 2.9 per nm² at 2.41–2.72 Å", "structure": {"cell_A": [[0.0, 6.036, 0.0], [-17.35, 0.0, 0.0], [0.0, 0.0, 50.4]], "symbols": "Bi O O Bi O O Sr Sr O O Bi O O Bi Bi O O Bi O O Sr Sr O O Bi O O Bi Bi O O Bi O O Sr Sr O O Bi O O Bi Bi O O Bi O O Sr Sr O O Bi O O Bi Bi O O Bi O O Sr Sr O O Bi O O Bi Bi O O Bi O O Sr Sr O O Bi O O Bi Bi O O Bi O O Sr Sr O O Bi O O Bi Bi O O Bi O O Sr Sr O O Bi O O Bi Ca O O O O Cr Cr O O O O Ca Ca O O O O Cr Cr O O O O Ca Ca O O O O Cr Cr O O O O Ca Ca O O O O Cr Cr O O O O Ca Ca O O O O Cr Cr O O O O Ca Ca O O O O Cr Cr O O O O Ca Ca O O O O Cr Cr O O O O Ca Ca O O O O Cr Cr O O O O Ca Ca O O O O Cr Cr O O O O Ca Ca O O O O Cr Cr O O O O Ca Ca O O O O Cr Cr O O O O Ca Ca O O O O Cr Cr O O O O Ca", "substrate_atoms": 112, "positions_from_the_learned_potential_A": [[-10.84, 3.1, 7.35], [-13.01, 3.73, 7.65], [-10.84, 5.21, 7.7], [-13.01, 5.89, 7.78], [-10.84, 2.38, 9.25], [-8.67, 5.84, 9.79], [-13.01, 3.43, 10.41], [-10.84, 0.56, 10.93], [-10.84, 4.19, 11.56], [-13.01, 1.6, 12.1], [-10.84, 4.11, 13.57], [-13.01, 4.8, 13.72], [-10.84, 0.24, 13.73], [-8.67, 0.89, 14.01], [-13.01, 3.79, 16.9], [-10.84, 4.43, 17.19], [-13.01, 5.92, 17.19], [-10.84, 0.56, 17.34], [-8.67, 3.08, 18.82], [-10.83, 0.45, 19.35], [-10.81, 4.07, 20.04], [-12.99, 1.23, 20.48], [-12.96, 4.83, 21.12], [-10.8, 2.15, 21.72], [-8.62, 4.77, 23.29], [-10.85, 5.28, 23.65], [-12.95, 0.89, 23.15], [-10.82, 1.44, 23.65], [-6.51, 3.1, 7.35], [-8.67, 3.73, 7.65], [-6.5, 5.21, 7.7], [-8.68, 5.89, 7.78], [-6.5, 2.38, 9.25], [-4.34, 5.84, 9.79], [-8.67, 3.43, 10.41], [-6.5, 0.56, 10.93], [-6.51, 4.19, 11.56], [-8.67, 1.6, 12.1], [-6.51, 4.11, 13.57], [-8.67, 4.8, 13.72], [-6.51, 0.24, 13.73], [-4.34, 0.89, 14.01], [-8.67, 3.79, 16.9], [-6.51, 4.43, 17.19], [-8.67, 5.92, 17.19], [-6.51, 0.56, 17.34], [-4.34, 3.08, 18.82], [-6.52, 0.46, 19.34], [-6.53, 4.08, 19.97], [-8.68, 1.2, 20.53], [-8.64, 4.84, 21.25], [-6.55, 2.2, 21.59], [-4.25, 4.82, 23.12], [-6.43, 5.52, 23.8], [-8.66, 0.88, 23.26], [-6.53, 1.68, 23.56], [-2.17, 3.1, 7.35], [-4.33, 3.73, 7.65], [-2.17, 5.21, 7.7], [-4.34, 5.89, 7.78], [-2.17, 2.38, 9.25], [-17.35, 5.84, 9.79], [-4.34, 3.43, 10.41], [-2.17, 0.56, 10.93], [-2.17, 4.19, 11.56], [-4.34, 1.6, 12.1], [-2.17, 4.11, 13.57], [-4.34, 4.8, 13.72], [-2.17, 0.24, 13.73], [-0.0, 0.89, 14.01], [-4.34, 3.79, 16.9], [-2.17, 4.43, 17.19], [-4.34, 5.92, 17.19], [-2.17, 0.56, 17.34], [-0.0, 3.08, 18.82], [-2.17, 0.5, 19.35], [-2.15, 4.16, 20.04], [-4.35, 1.25, 20.49], [-4.42, 4.88, 21.1], [-2.13, 2.35, 21.7], [-0.0, 4.92, 23.26], [-2.16, 5.6, 23.1], [-4.39, 0.96, 23.17], [-2.31, 1.64, 23.61], [-15.18, 3.1, 7.35], [-17.35, 3.73, 7.65], [-15.18, 5.21, 7.7], [-0.0, 5.89, 7.78], [-15.18, 2.38, 9.25], [-13.01, 5.84, 9.79], [-17.35, 3.43, 10.41], [-15.18, 0.56, 10.93], [-15.18, 4.19, 11.56], [-17.35, 1.6, 12.1], [-15.18, 4.11, 13.57], [-17.35, 4.8, 13.72], [-15.18, 0.24, 13.73], [-13.01, 0.89, 14.01], [-17.35, 3.79, 16.9], [-15.18, 4.43, 17.19], [-17.35, 5.92, 17.19], [-15.18, 0.56, 17.34], [-13.01, 3.08, 18.82], [-15.18, 0.49, 19.34], [-15.2, 4.15, 20.01], [-0.01, 1.28, 20.51], [-0.01, 4.98, 21.23], [-15.22, 2.3, 21.58], [-13.13, 4.8, 23.13], [-15.2, 5.61, 23.07], [-17.34, 1.05, 23.76], [-15.05, 1.66, 23.51], [-16.62, 2.83, 42.96], [-15.11, 1.15, 43.05], [-12.94, 5.67, 43.03], [-12.21, 2.89, 42.53], [-15.32, 4.58, 42.35], [-14.37, 5.94, 42.29], [-12.07, 3.07, 40.94], [-16.89, 2.4, 40.76], [-14.16, 0.22, 40.69], [-17.22, 5.76, 40.23], [-13.54, 3.25, 40.22], [-15.58, 4.21, 39.8], [-13.32, 1.32, 38.69], [-11.68, 5.73, 38.28], [-15.4, 2.32, 38.24], [-14.75, 5.37, 37.94], [-12.05, 3.12, 37.57], [-16.84, 2.44, 37.47], [-14.55, 5.66, 36.32], [-13.55, 0.95, 36.22], [-16.65, 2.73, 35.86], [-13.93, 4.38, 35.51], [-15.99, 5.79, 35.54], [-12.3, 2.73, 35.13], [-15.79, 3.92, 33.97], [-14.16, 2.28, 33.59], [-12.1, 0.88, 33.55], [-17.23, 1.92, 33.24], [-14.53, 5.71, 32.88], [-13.54, 1.0, 32.78], [-17.03, 2.2, 31.63], [-16.04, 3.53, 31.53], [-13.35, 1.29, 31.16], [-16.42, 0.93, 30.82], [-12.69, 4.35, 30.85], [-14.76, 5.35, 30.41], [-12.48, 2.5, 29.3], [-16.64, 4.96, 28.79], [-14.54, 3.43, 28.81], [-13.76, 0.47, 28.46], [-16.99, 2.28, 28.33], [-16.02, 3.6, 28.1], [-13.66, 0.78, 26.86], [-12.76, 2.17, 26.67], [-15.9, 3.75, 26.49], [-12.95, 5.59, 26.05], [-15.15, 0.95, 26.24], [-17.28, 1.74, 26.09], [-10.83, 4.85, 42.96], [-9.32, 3.16, 43.05], [-7.16, 1.65, 43.03], [-6.43, 4.9, 42.53], [-9.54, 0.56, 42.35], [-8.58, 1.92, 42.29], [-6.29, 5.08, 40.94], [-11.11, 4.42, 40.76], [-8.38, 2.23, 40.69], [-11.43, 1.74, 40.23], [-7.76, 5.26, 40.22], [-9.8, 0.19, 39.8], [-7.54, 3.33, 38.69], [-5.89, 1.71, 38.28], [-9.62, 4.33, 38.24], [-8.96, 1.35, 37.94], [-6.27, 5.13, 37.57], [-11.06, 4.45, 37.47], [-8.77, 1.63, 36.32], [-7.77, 2.96, 36.22], [-10.87, 4.74, 35.86], [-8.15, 0.35, 35.51], [-10.21, 1.76, 35.54], [-6.52, 4.75, 35.13], [-10.01, 5.94, 33.97], [-8.37, 4.29, 33.59], [-6.31, 2.89, 33.55], [-11.44, 3.93, 33.24], [-8.75, 1.68, 32.88], [-7.76, 3.01, 32.78], [-11.25, 4.22, 31.63], [-10.25, 5.54, 31.53], [-7.57, 3.3, 31.16], [-10.63, 2.94, 30.82], [-6.91, 0.32, 30.85], [-9.0, 1.29, 30.48], [-6.72, 4.45, 29.34], [-10.87, 0.9, 28.88], [-8.74, 5.45, 28.89], [-8.33, 2.47, 28.52], [-11.16, 4.29, 28.26], [-10.2, 5.64, 28.16], [-8.01, 2.64, 26.93], [-6.97, 3.91, 26.82], [-10.02, 5.88, 26.57], [-7.34, 1.29, 26.34], [-9.36, 2.96, 26.06], [-11.37, 4.0, 25.98], [-5.05, 0.82, 42.96], [-3.54, 5.17, 43.05], [-1.38, 3.66, 43.03], [-0.64, 0.88, 42.53], [-3.76, 2.57, 42.35], [-2.8, 3.93, 42.29], [-0.51, 1.06, 40.94], [-5.33, 0.39, 40.76], [-2.59, 4.24, 40.69], [-5.65, 3.75, 40.23], [-1.97, 1.23, 40.22], [-4.02, 2.2, 39.8], [-1.76, 5.34, 38.69], [-0.11, 3.72, 38.28], [-3.83, 0.31, 38.24], [-3.18, 3.36, 37.94], [-0.49, 1.11, 37.57], [-5.28, 0.43, 37.47], [-2.98, 3.64, 36.32], [-1.99, 4.97, 36.22], [-5.09, 0.72, 35.86], [-2.37, 2.37, 35.51], [-4.42, 3.77, 35.54], [-0.74, 0.72, 35.13], [-4.22, 1.91, 33.97], [-2.59, 0.27, 33.59], [-0.53, 4.9, 33.55], [-5.66, 5.94, 33.24], [-2.97, 3.69, 32.88], [-1.98, 5.02, 32.78], [-5.46, 0.19, 31.63], [-4.47, 1.52, 31.53], [-1.78, 5.31, 31.16], [-4.85, 4.95, 30.82], [-1.12, 2.33, 30.85], [-3.22, 3.3, 30.42], [-0.94, 0.45, 29.31], [-5.14, 2.83, 28.87], [-2.98, 1.4, 28.79], [-2.39, 4.39, 28.4], [-5.38, 0.16, 28.35], [-4.48, 1.52, 28.12], [-2.19, 4.7, 26.81], [-1.25, 0.03, 26.74], [-4.42, 1.72, 26.52], [-1.44, 3.47, 26.04], [-3.62, 4.96, 26.05], [-5.78, 5.68, 26.12]], "relaxed_positions_A": [[-10.84, 3.1, 7.35], [-13.01, 3.73, 7.65], [-10.84, 5.21, 7.7], [-13.01, 5.89, 7.78], [-10.84, 2.38, 9.25], [-8.67, 5.84, 9.79], [-13.01, 3.43, 10.41], [-10.84, 0.56, 10.93], [-10.84, 4.19, 11.56], [-13.01, 1.6, 12.1], [-10.84, 4.11, 13.57], [-13.01, 4.8, 13.72], [-10.84, 0.24, 13.73], [-8.67, 0.89, 14.01], [-13.01, 3.79, 16.9], [-10.84, 4.43, 17.19], [-13.01, 5.92, 17.19], [-10.84, 0.56, 17.34], [-8.67, 3.08, 18.82], [-10.83, 0.46, 19.35], [-10.8, 4.07, 20.02], [-12.99, 1.23, 20.48], [-12.95, 4.83, 21.11], [-10.8, 2.18, 21.73], [-8.62, 4.78, 23.28], [-10.84, 5.29, 23.64], [-12.95, 0.89, 23.13], [-10.81, 1.45, 23.65], [-6.51, 3.1, 7.35], [-8.67, 3.73, 7.65], [-6.5, 5.21, 7.7], [-8.68, 5.89, 7.78], [-6.5, 2.38, 9.25], [-4.34, 5.84, 9.79], [-8.67, 3.43, 10.41], [-6.5, 0.56, 10.93], [-6.51, 4.19, 11.56], [-8.67, 1.6, 12.1], [-6.51, 4.11, 13.57], [-8.67, 4.8, 13.72], [-6.51, 0.24, 13.73], [-4.34, 0.89, 14.01], [-8.67, 3.79, 16.9], [-6.51, 4.43, 17.19], [-8.67, 5.92, 17.19], [-6.51, 0.56, 17.34], [-4.34, 3.08, 18.82], [-6.51, 0.47, 19.34], [-6.53, 4.08, 19.94], [-8.68, 1.2, 20.53], [-8.63, 4.84, 21.24], [-6.54, 2.21, 21.6], [-4.25, 4.81, 23.1], [-6.44, 5.52, 23.79], [-8.66, 0.89, 23.25], [-6.52, 1.67, 23.56], [-2.17, 3.1, 7.35], [-4.33, 3.73, 7.65], [-2.17, 5.21, 7.7], [-4.34, 5.89, 7.78], [-2.17, 2.38, 9.25], [-17.35, 5.84, 9.79], [-4.34, 3.43, 10.41], [-2.17, 0.56, 10.93], [-2.17, 4.19, 11.56], [-4.34, 1.6, 12.1], [-2.17, 4.11, 13.57], [-4.34, 4.8, 13.72], [-2.17, 0.24, 13.73], [0.0, 0.89, 14.01], [-4.34, 3.79, 16.9], [-2.17, 4.43, 17.19], [-4.34, 5.92, 17.19], [-2.17, 0.56, 17.34], [0.0, 3.08, 18.82], [-2.16, 0.51, 19.35], [-2.15, 4.15, 20.02], [-4.35, 1.24, 20.48], [-4.41, 4.87, 21.09], [-2.14, 2.36, 21.74], [0.0, 4.9, 23.24], [-2.16, 5.58, 23.07], [-4.39, 0.94, 23.16], [-2.31, 1.61, 23.62], [-15.18, 3.1, 7.35], [-17.35, 3.73, 7.65], [-15.18, 5.21, 7.7], [-0.0, 5.89, 7.78], [-15.18, 2.38, 9.25], [-13.01, 5.84, 9.79], [-17.35, 3.43, 10.41], [-15.18, 0.56, 10.93], [-15.18, 4.19, 11.56], [-17.35, 1.6, 12.1], [-15.18, 4.11, 13.57], [-17.35, 4.8, 13.72], [-15.18, 0.24, 13.73], [-13.01, 0.89, 14.01], [-17.35, 3.79, 16.9], [-15.18, 4.43, 17.19], [-17.35, 5.92, 17.19], [-15.18, 0.56, 17.34], [-13.01, 3.08, 18.82], [-15.19, 0.5, 19.35], [-15.2, 4.15, 19.98], [-0.0, 1.28, 20.51], [-0.0, 4.96, 21.21], [-15.21, 2.31, 21.6], [-13.12, 4.79, 23.11], [-15.19, 5.59, 23.06], [-17.34, 1.02, 23.74], [-15.05, 1.63, 23.51], [-16.63, 2.82, 42.94], [-15.12, 1.14, 43.03], [-12.95, 5.66, 43.01], [-12.22, 2.88, 42.51], [-15.33, 4.57, 42.32], [-14.38, 5.93, 42.27], [-12.09, 3.06, 40.92], [-16.91, 2.39, 40.74], [-14.17, 0.21, 40.67], [-17.23, 5.75, 40.21], [-13.55, 3.23, 40.2], [-15.59, 4.2, 39.78], [-13.34, 1.31, 38.66], [-11.69, 5.72, 38.26], [-15.41, 2.31, 38.22], [-14.76, 5.36, 37.91], [-12.06, 3.11, 37.55], [-16.86, 2.43, 37.45], [-14.56, 5.65, 36.3], [-13.57, 0.94, 36.2], [-16.66, 2.72, 35.83], [-13.95, 4.37, 35.49], [-16.0, 5.78, 35.52], [-12.31, 2.72, 35.11], [-15.8, 3.91, 33.95], [-14.17, 2.27, 33.57], [-12.11, 0.87, 33.53], [-17.24, 1.91, 33.22], [-14.54, 5.7, 32.85], [-13.55, 0.99, 32.75], [-17.04, 2.19, 31.61], [-16.05, 3.52, 31.51], [-13.36, 1.28, 31.14], [-16.43, 0.92, 30.8], [-12.7, 4.33, 30.83], [-14.77, 5.34, 30.38], [-12.49, 2.49, 29.27], [-16.64, 4.95, 28.79], [-14.56, 3.42, 28.82], [-13.76, 0.46, 28.46], [-17.0, 2.28, 28.31], [-16.03, 3.6, 28.1], [-13.66, 0.78, 26.86], [-12.77, 2.17, 26.67], [-15.9, 3.75, 26.49], [-12.96, 5.59, 26.03], [-15.16, 0.94, 26.24], [-17.28, 1.76, 26.06], [-10.84, 4.84, 42.94], [-9.34, 3.15, 43.03], [-7.17, 1.64, 43.01], [-6.44, 4.89, 42.51], [-9.55, 0.55, 42.32], [-8.6, 1.91, 42.27], [-6.3, 5.07, 40.92], [-11.12, 4.41, 40.74], [-8.39, 2.22, 40.67], [-11.44, 1.73, 40.21], [-7.77, 5.25, 40.2], [-9.81, 0.17, 39.78], [-7.55, 3.32, 38.66], [-5.9, 1.7, 38.26], [-9.63, 4.32, 38.22], [-8.97, 1.34, 37.91], [-6.28, 5.12, 37.55], [-11.07, 4.44, 37.45], [-8.78, 1.62, 36.3], [-7.78, 2.95, 36.2], [-10.88, 4.73, 35.83], [-8.16, 0.34, 35.49], [-10.22, 1.75, 35.52], [-6.53, 4.74, 35.11], [-10.02, 5.92, 33.95], [-8.39, 4.28, 33.57], [-6.33, 2.88, 33.53], [-11.45, 3.92, 33.22], [-8.76, 1.67, 32.85], [-7.77, 3.0, 32.75], [-11.26, 4.21, 31.61], [-10.26, 5.53, 31.51], [-7.58, 3.29, 31.14], [-10.64, 2.93, 30.8], [-6.92, 0.31, 30.83], [-9.01, 1.28, 30.45], [-6.73, 4.44, 29.31], [-10.87, 0.9, 28.87], [-8.75, 5.45, 28.88], [-8.32, 2.48, 28.52], [-11.17, 4.29, 28.25], [-10.21, 5.63, 28.14], [-8.02, 2.65, 26.93], [-6.96, 3.92, 26.82], [-10.03, 5.88, 26.55], [-7.34, 1.3, 26.32], [-9.36, 2.97, 26.05], [-11.37, 4.0, 25.97], [-5.06, 0.81, 42.94], [-3.55, 5.16, 43.03], [-1.39, 3.65, 43.01], [-0.65, 0.87, 42.51], [-3.77, 2.56, 42.32], [-2.81, 3.92, 42.27], [-0.52, 1.05, 40.92], [-5.34, 0.38, 40.74], [-2.6, 4.23, 40.67], [-5.66, 3.74, 40.21], [-1.99, 1.22, 40.2], [-4.03, 2.19, 39.78], [-1.77, 5.33, 38.66], [-0.12, 3.71, 38.26], [-3.84, 0.3, 38.22], [-3.19, 3.35, 37.91], [-0.5, 1.1, 37.55], [-5.29, 0.42, 37.45], [-2.99, 3.63, 36.3], [-2.0, 4.96, 36.2], [-5.1, 0.71, 35.83], [-2.38, 2.36, 35.49], [-4.44, 3.76, 35.52], [-0.75, 0.71, 35.11], [-4.23, 1.9, 33.95], [-2.6, 0.26, 33.57], [-0.54, 4.89, 33.53], [-5.67, 5.93, 33.22], [-2.98, 3.68, 32.85], [-1.99, 5.01, 32.75], [-5.47, 0.18, 31.61], [-4.48, 1.51, 31.51], [-1.8, 5.3, 31.14], [-4.86, 4.94, 30.8], [-1.13, 2.32, 30.83], [-3.23, 3.29, 30.38], [-0.95, 0.44, 29.29], [-5.14, 2.83, 28.87], [-2.99, 1.4, 28.79], [-2.4, 4.41, 28.39], [-5.39, 0.16, 28.33], [-4.48, 1.53, 28.11], [-2.19, 4.72, 26.8], [-1.24, 0.05, 26.74], [-4.42, 1.72, 26.51], [-1.44, 3.49, 26.03], [-3.61, 4.98, 26.03], [-5.77, 5.68, 26.1]], "largest_force_eV_per_A": 0.077}, "run_times": ["structure search with the learned potential PET-MAD and D3 (256 atoms): 631 s on 16 vCPUs (Intel Xeon).", "r²SCAN+rVV10 potentials and edges of a bulk crystal in our DFT code, 2 runs (12 to 14 atoms): 6 to 9 s each on 16 vCPUs (AMD EPYC, Intel Xeon).", "HSE06 band edges of a bulk crystal in our DFT code, 2 runs (12 to 14 atoms): 11 to 13 s each on 16 vCPUs (AMD EPYC, Intel Xeon).", "r²SCAN+rVV10 relaxation of a slab in our DFT code, 4 runs (112 to 256 atoms): 134 to 2,242 s each on 16 vCPUs (AMD EPYC, Intel Xeon).", "r²SCAN+rVV10 single point of a slab in our DFT code, 4 runs (112 to 256 atoms): 102 to 541 s each on 16 vCPUs (AMD EPYC, Intel Xeon).", "r²SCAN+rVV10 relaxation of a slab in our DFT code (256 atoms): 791 s on 60 vCPUs (AMD EPYC).", "r²SCAN+rVV10 single point of a slab in our DFT code (256 atoms): 296 s on 60 vCPUs (AMD EPYC)."]}